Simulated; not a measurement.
{"series": "Ordered monolayers: R = 1H,1H,2H,2H-perfluorodecyl; bare rutile SnO₂(110); 1.86 molecules per nm²", "what_changes": "the head", "about": "These values are gathered from the members' own records, and the series may have further members that aren't given here. A pair of members is compared in the methods that have both. The methods disagree on it if two put it in opposite orders, each by more than any stated margin, and it's otherwise too close to tell if one is within that margin. Signs are counted likewise. A percentage is null where the mean size is within the margin. Agreement between methods doesn't show that they're right.", "quantities": [{"quantity": "the energy of the equation, per molecule, in eV", "methods_and_checks": ["Plane-wave PAW DFT in VASP 6.6.1, at 0 K with no vibrations. rev-vdW-DF2 relaxed the structures, and r²SCAN+rVV10, optB88-vdW and BEEF-vdW are single points on those. These calculations missed our marks against measured monolayers, as their changes of work function are off by 69 to 87%, mostly too negative, and their energies are unchecked. A second, harder search of 55 random layers found a packing over 0.1 eV lower for 3 of them, by up to 0.3 eV (16%). It moved their changes of work function, which depend strongly on the packing, by about 0.14 eV (12%) on average, and by up to 1.6 eV."], "members": [{"member": "R–NH₂ → RNH₂*", "rev-vdW-DF2": -2.55, "r²SCAN+rVV10": -2.9, "optB88-vdW": -3.04, "BEEF-vdW": -2.31}, {"member": "R–OH → RO* + H*", "rev-vdW-DF2": -2.52, "r²SCAN+rVV10": -2.97, "optB88-vdW": -3.06, "BEEF-vdW": -2.24}, {"member": "R–PO(OH)₂ → RPO₃H* + H*", "note": "Protons moved as it relaxed. In each cell the molecules have given 4 to the face, where by the equation they give 2. The values are of the relaxed structure.", "rev-vdW-DF2": -4.4, "r²SCAN+rVV10": -5.12, "optB88-vdW": -4.91, "BEEF-vdW": -3.9}, {"member": "R–SH → RS* + H*", "rev-vdW-DF2": -2.64, "r²SCAN+rVV10": -3.03, "optB88-vdW": -3.12, "BEEF-vdW": -2.4}, {"member": "R–SO₃H → RSO₃* + H*", "rev-vdW-DF2": -3.6, "r²SCAN+rVV10": -4.24, "optB88-vdW": -4.17, "BEEF-vdW": -3.33}], "agreement": {"margin": 0.1, "all methods": {"on_each_member's_sign": {"agree": 5, "disagree": 0}, "on_each_pair's_order": {"agree": 7, "disagree": 0, "too_close_to_tell": 3}}, "r²SCAN+rVV10 against rev-vdW-DF2": {"on_each_member's_sign": {"agree": 5, "disagree": 0}, "on_each_pair's_order": {"agree": 7, "disagree": 0, "too_close_to_tell": 3}, "mean_difference": -0.51, "mean_absolute_difference_as_percent_of_the_mean_size": 16.2, "mean_absolute_difference_in_changes_between_members_as_percent_of_their_mean_size": 20.6}, "optB88-vdW against rev-vdW-DF2": {"on_each_member's_sign": {"agree": 5, "disagree": 0}, "on_each_pair's_order": {"agree": 7, "disagree": 0, "too_close_to_tell": 3}, "mean_difference": -0.518, "mean_absolute_difference_as_percent_of_the_mean_size": 16.5, "mean_absolute_difference_in_changes_between_members_as_percent_of_their_mean_size": 4.8}, "BEEF-vdW against rev-vdW-DF2": {"on_each_member's_sign": {"agree": 5, "disagree": 0}, "on_each_pair's_order": {"agree": 8, "disagree": 0, "too_close_to_tell": 2}, "mean_difference": 0.306, "mean_absolute_difference_as_percent_of_the_mean_size": 9.7, "mean_absolute_difference_in_changes_between_members_as_percent_of_their_mean_size": 11.6}}}, {"quantity": "the change of work function, in eV", "methods_and_checks": ["Plane-wave PAW DFT in VASP 6.6.1, at 0 K with no vibrations. rev-vdW-DF2 relaxed the structures, and r²SCAN+rVV10, optB88-vdW and BEEF-vdW are single points on those. These calculations missed our marks against measured monolayers, as their changes of work function are off by 69 to 87%, mostly too negative, and their energies are unchecked. A second, harder search of 55 random layers found a packing over 0.1 eV lower for 3 of them, by up to 0.3 eV (16%). It moved their changes of work function, which depend strongly on the packing, by about 0.14 eV (12%) on average, and by up to 1.6 eV."], "members": [{"member": "R–NH₂ → RNH₂*", "rev-vdW-DF2": -1.31, "r²SCAN+rVV10": -1.35, "optB88-vdW": -1.31, "BEEF-vdW": -1.29}, {"member": "R–OH → RO* + H*", "rev-vdW-DF2": -0.97, "r²SCAN+rVV10": -1.0, "optB88-vdW": -0.97, "BEEF-vdW": -0.93}, {"member": "R–PO(OH)₂ → RPO₃H* + H*", "note": "Protons moved as it relaxed. In each cell the molecules have given 4 to the face, where by the equation they give 2. The values are of the relaxed structure.", "rev-vdW-DF2": -0.04, "r²SCAN+rVV10": -0.05, "optB88-vdW": -0.03, "BEEF-vdW": 0.04}, {"member": "R–SH → RS* + H*", "rev-vdW-DF2": -0.51, "r²SCAN+rVV10": -0.5, "optB88-vdW": -0.51, "BEEF-vdW": -0.46}, {"member": "R–SO₃H → RSO₃* + H*", "rev-vdW-DF2": -0.76, "r²SCAN+rVV10": -0.8, "optB88-vdW": -0.76, "BEEF-vdW": -0.71}], "agreement": {"margin": 0.3, "all methods": {"on_each_member's_sign": {"agree": 4, "disagree": 0, "too_close_to_tell": 1}, "on_each_pair's_order": {"agree": 8, "disagree": 0, "too_close_to_tell": 2}}, "r²SCAN+rVV10 against rev-vdW-DF2": {"on_each_member's_sign": {"agree": 4, "disagree": 0, "too_close_to_tell": 1}, "on_each_pair's_order": {"agree": 8, "disagree": 0, "too_close_to_tell": 2}, "mean_difference": -0.022, "mean_absolute_difference_as_percent_of_the_mean_size": 3.6, "mean_absolute_difference_in_changes_between_members_as_percent_of_their_mean_size": 4.3}, "optB88-vdW against rev-vdW-DF2": {"on_each_member's_sign": {"agree": 4, "disagree": 0, "too_close_to_tell": 1}, "on_each_pair's_order": {"agree": 8, "disagree": 0, "too_close_to_tell": 2}, "mean_difference": 0.002, "mean_absolute_difference_as_percent_of_the_mean_size": 0.3, "mean_absolute_difference_in_changes_between_members_as_percent_of_their_mean_size": 0.7}, "BEEF-vdW against rev-vdW-DF2": {"on_each_member's_sign": {"agree": 4, "disagree": 0, "too_close_to_tell": 1}, "on_each_pair's_order": {"agree": 8, "disagree": 0, "too_close_to_tell": 2}, "mean_difference": 0.048, "mean_absolute_difference_as_percent_of_the_mean_size": 6.7, "mean_absolute_difference_in_changes_between_members_as_percent_of_their_mean_size": 4.3}}}]}